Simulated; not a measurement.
{"material": "Fm-3m ScS(100) on Amm2 BaTiO₃(100)", "family": "metals on semiconductors and insulators", "design": {"substrate": "BaTiO3 Amm2", "film": "ScS", "fit": 1}, "method": "One abrupt interface between two stoichiometric slabs in vacuum, at 0 K, with the film strained to the substrate. Indices are on the axes of each space group's standard setting. Each crystal was relaxed beforehand in r²SCAN+rVV10 in VASP. The learned potential PET-MAD ranked its faces and endings, and with D3 chose the arrangement, and but for magnetic metals and some other magnets set the film's thinning and inner displacements and each slab's far face, which DFT holds as they are. r²SCAN+rVV10 in our DFT code (PAW, 480 eV, dipole correction) relaxed up to 6 Å on each side of the interface, and the same atoms of each slab alone, for up to three pairs of endings. The values are those of the pair with the highest work of separation less the cost of its two cuts, which is the potential's less what the bare slabs gain in DFT. Band edges are those of the unstrained bulk crystals in HSE06, plus any spin–orbit shift from r²SCAN in VASP, lined up by the atoms' potentials in each slab's middle, and followed to the interface along any field there.", "check_against_measurements": {"summary": "The barriers were compared with published measurements on 249 pairs, whatever face was measured and with a pair's two barriers related by its measured gap, and were 0.45 eV off for electrons and 0.53 for holes (root mean square), with the largest misses on wide gaps. Their differences between two substrates under one metal beat predicting none, though for electrons only narrowly without the gaps of over 5 eV, but those between two metals on one substrate didn't: they were 0.44 eV off against 0.38, though 70% of those measured at 0.2 eV or more had the right sign. The works were compared with those of 62 pairs, mostly from liquid drops on ceramics or glass and then raised by 28% (the median by which the solid metals' calculated surface energies exceed their liquids' measured surface tensions), and were 0.76 J/m² too high on average, most of all on nitrides, SiC and diamond, and their differences were worse than predicting none (1.04 against 0.54 J/m²). The dipole is unchecked. Where two metals' barriers were calculated to differ by 0.65 eV or more, the measured difference was typically a third of that, so a ranking of metals is the calculation's, and may not hold in real contacts. The 25 electron barriers that were calculated at 0.6 eV or less, with 1.5 eV or more for holes, were 0.5 eV too low on average. About a fifth of the library was added after this comparison: most of its magnets, ordered alloys and semimetals, every crystal of over 24 atoms, and those with Pr, Nd or a noble gas. Eleven electron barriers with those metals, seven of them Cr's, were then 0.77 eV off, or 0.43 without Cr on BN, which was 2.2 eV too low. Three more were stopped unfinished.", "properties": {"electron barrier": {"bar": "missed, with an error in a change of substrate of 0.63 eV, against a bar of 0.40 and 1.31 for predicting no change", "least_change_taken_as_resolved": "0.65 eV"}, "hole barrier": {"bar": "missed, with an error in a change of substrate of 0.80 eV, against a bar of 0.40 and 1.71 for predicting no change", "least_change_taken_as_resolved": "0.8 eV"}}, "failed": {"a barrier's change between two metals on one substrate": "an error of 0.44 eV, against a bar of 0.40 and 0.38 for predicting no change", "work of separation": "an error in a change of 1.04 J/m², against a bar of 0.45 and 0.54 for predicting no change"}}, "warnings": ["Nothing tests how far the two crystals would react in time, or whether this interface could be grown. Other faces, endings or oxygen contents can give very different values."], "caution": "Some of these results are doubtful; see the notes after them.", "substrate": {"formula": "BaTiO3", "space_group": "Amm2", "lattice_lengths_A": [3.972, 5.668, 5.683], "face": "(100)", "cells_in_the_ending": 1, "outer_planes_before_relaxing": "TiO₂, BaO at 2.0 Å", "on_the_relaxed_bare_face": "each element's outermost atom lies at a depth of 0.0 Å for O, 0.1 Å for Ti and 1.9 Å for Ba", "hse06_gap_eV": 3.52, "r2scan_rvv10_gap_without_spin_orbit_coupling_eV": 2.44, "spin_orbit_coupling_included": true, "bare_ionisation_energy_eV": 7.5, "bare_electron_affinity_eV": 3.99}, "film": {"formula": "ScS", "space_group": "Fm-3m", "lattice_lengths_A": [5.205, 5.205, 5.205], "face": "(100)", "cells_in_the_ending": 1, "outer_planes_before_relaxing": "ScS, ScS at 2.6 Å", "on_the_relaxed_bare_face": "each element's outermost atom lies at a depth of 0.0 Å for S and 0.4 Å for Sc", "note": "The lattice lengths are the unstrained crystal's, and the bare levels the strained film's.", "bare_work_function_eV": 2.76}, "fit": "5 cells of ScS(100) on 4 of BaTiO₃(100), with [031] along [011], in 64.4 Å² and 150 atoms; the film is strained by −2.3% and −2.6% in the plane and +0.8% along its normal", "values": {"electron_barrier_eV": 0.26, "hole_barrier_eV": 3.26, "work_of_separation_J_per_m2": 1.54, "shortest_distance_across_A": 2.1, "interface_dipole_eV": -1.48}, "standard_errors": {"electron_barrier_eV": 0.2, "hole_barrier_eV": 0.2, "interface_dipole_eV": 0.2}, "definitions": {"electron_barrier_eV": "The substrate's conduction edge less the Fermi level.", "hole_barrier_eV": "The Fermi level less the substrate's valence edge.", "work_of_separation_J_per_m2": "The energy to part the interface into two relaxed slabs, with the film still strained.", "shortest_distance_across_A": "The shortest distance between an atom of the substrate and one of the film.", "interface_dipole_eV": "How far joining raises the film's levels against the substrate's, from where a common vacuum level puts them.", "standard_errors": "Rough allowances for tied endings, a field in a slab, charge in r²SCAN's bands or a semimetal's gap on the k-mesh. They aren't statistical, and leave out the method's own error."}, "search": ["the learned potential PET-MAD, with D3's dispersion, relaxed 32 placings of 2 pairs of endings, and has a work of separation of 1.67 J/m² for this one", "BaTiO₃ ends, before relaxing and in one cell of its face, in TiO₂, BaO at 2.0 Å", "ScS ends, before relaxing and in one cell of its face, in ScS, ScS at 2.6 Å"], "other_endings": ["in the same DFT with BaTiO₃ ending in BaO, TiO₂ at 2.0 Å, which ranks 0.87 J/m² behind: electron barrier 0.29 eV, hole barrier 3.23 eV, dipole +2.08 eV and work of separation 0.68 J/m², with a bare ionisation energy of 3.91 eV for BaTiO₃ and Sc–O nearest across (its joined cell's furthest atom, of O, moved 0.77 Å; less sure, for charge in r²SCAN's own bands and the start of a reaction or of mixing)"], "bonding": "shortest distance across 2.10 Å (Sc–O, the film's atom first); contacts within 1.17 times their covalent radii and 0.7 Å of both atoms' shortest: Sc–O 14.0 per nm² at 2.10–2.33 Å, Sc–Ti 3.1 per nm² at 2.66–2.96 Å, S–Ti 6.2 per nm² at 2.68–3.04 Å", "structure": {"cell_A": [[8.027, 0.0, 0.0], [0.021, 8.027, 0.0], [0.0, 0.0, 44.8]], "symbols": "Ba O Ti O O Ba O Ti O O Ba O Ti O O Ba O Ti O O Ba O Ti O O Ba O Ti O O Ba O Ti O O Ba O Ti O O Ba O Ti O O Ba O Ti O O Ba O Ti O O Ba O Ti O O Ba O Ti O O Ba O Ti O O Ba O Ti O O Ba O Ti O O Ba O Ti O O Ba O Ti O O Ba O Ti O O Ba O Ti O O Sc S Sc S Sc S Sc S Sc S Sc S Sc S Sc S Sc S Sc S Sc S Sc S Sc S Sc S Sc S Sc S Sc S Sc S Sc S Sc S Sc S Sc S Sc S Sc S Sc S", "substrate_atoms": 100, "positions_from_the_learned_potential_A": [[0.03, 8.02, 6.96], [2.07, 2.06, 6.92], [1.98, 1.97, 8.81], [2.05, 0.07, 8.82], [0.07, 2.05, 8.82], [0.01, 0.0, 10.86], [2.07, 2.06, 10.85], [1.97, 1.97, 12.82], [2.06, 0.08, 12.82], [0.09, 2.06, 12.82], [0.01, 0.01, 14.81], [2.07, 2.06, 14.81], [1.97, 1.97, 16.79], [2.06, 0.08, 16.79], [0.09, 2.06, 16.79], [0.01, 0.01, 18.78], [2.07, 2.06, 18.78], [2.02, 1.98, 20.72], [2.06, 0.07, 20.77], [0.08, 2.02, 20.78], [0.02, 0.04, 22.74], [2.13, 2.05, 22.75], [2.25, 2.3, 24.63], [1.95, 0.11, 24.82], [0.24, 2.12, 24.93], [0.02, 4.01, 6.96], [2.08, 6.08, 6.92], [1.99, 5.99, 8.81], [2.06, 4.08, 8.82], [0.08, 6.06, 8.82], [0.02, 4.02, 10.86], [2.08, 6.08, 10.85], [1.98, 5.98, 12.82], [2.07, 4.09, 12.82], [0.1, 6.07, 12.82], [0.02, 4.02, 14.81], [2.08, 6.08, 14.81], [1.98, 5.98, 16.79], [2.07, 4.09, 16.79], [0.1, 6.07, 16.79], [0.02, 4.02, 18.78], [2.08, 6.08, 18.78], [2.04, 6.03, 20.7], [2.08, 4.1, 20.77], [0.06, 6.07, 20.8], [0.03, 4.04, 22.57], [2.1, 6.14, 22.74], [1.88, 6.2, 24.59], [1.87, 4.17, 24.66], [7.99, 5.89, 24.63], [4.04, 8.02, 6.96], [6.08, 2.06, 6.92], [6.0, 1.97, 8.81], [6.06, 0.07, 8.82], [4.08, 2.05, 8.82], [4.02, 0.0, 10.86], [6.08, 2.06, 10.85], [5.98, 1.97, 12.82], [6.07, 0.08, 12.82], [4.1, 2.06, 12.82], [4.02, 0.01, 14.81], [6.08, 2.06, 14.81], [5.98, 1.97, 16.79], [6.07, 0.08, 16.79], [4.1, 2.06, 16.79], [4.02, 0.01, 18.78], [6.08, 2.06, 18.78], [6.01, 2.0, 20.7], [6.06, 0.04, 20.78], [4.11, 2.03, 20.79], [4.05, 0.05, 22.8], [6.09, 1.93, 22.88], [6.22, 1.94, 24.77], [6.15, 7.91, 25.07], [4.18, 2.21, 25.01], [4.03, 4.01, 6.96], [6.09, 6.08, 6.92], [6.01, 5.99, 8.81], [6.07, 4.08, 8.82], [4.09, 6.06, 8.82], [4.03, 4.02, 10.86], [6.09, 6.08, 10.85], [5.99, 5.98, 12.82], [6.08, 4.09, 12.82], [4.11, 6.07, 12.82], [4.03, 4.02, 14.81], [6.09, 6.08, 14.81], [5.99, 5.98, 16.79], [6.08, 4.09, 16.79], [4.11, 6.07, 16.79], [4.03, 4.02, 18.78], [6.09, 6.08, 18.78], [6.01, 6.06, 20.7], [6.05, 4.05, 20.79], [4.09, 6.07, 20.76], [4.07, 4.06, 22.72], [5.95, 6.08, 22.82], [5.92, 5.91, 24.7], [6.3, 3.94, 24.73], [3.91, 5.97, 24.99], [1.43, 0.96, 37.53], [0.64, 6.58, 37.88], [0.64, 6.57, 35.17], [1.43, 0.96, 35.06], [1.43, 0.96, 32.51], [0.64, 6.58, 32.51], [0.68, 6.55, 29.89], [1.41, 0.95, 29.85], [1.21, 0.83, 26.64], [0.75, 6.44, 27.29], [3.05, 5.77, 37.53], [2.24, 3.36, 37.88], [2.24, 3.36, 35.17], [3.05, 5.77, 35.06], [3.05, 5.78, 32.51], [2.24, 3.37, 32.51], [2.22, 3.35, 29.94], [3.07, 5.75, 29.85], [3.31, 5.73, 27.08], [2.11, 3.29, 27.35], [6.26, 7.38, 37.53], [5.46, 4.97, 37.88], [5.46, 4.97, 35.17], [6.26, 7.38, 35.06], [6.26, 7.38, 32.51], [5.46, 4.98, 32.51], [5.49, 4.99, 29.89], [6.29, 7.4, 29.87], [6.27, 7.54, 27.18], [5.7, 5.01, 27.3], [7.86, 4.17, 37.53], [7.05, 1.76, 37.88], [7.05, 1.76, 35.17], [7.86, 4.17, 35.06], [7.86, 4.17, 32.51], [7.05, 1.76, 32.51], [7.03, 1.79, 29.95], [7.87, 4.17, 29.91], [0.07, 4.14, 25.85], [6.95, 1.93, 27.36], [4.65, 2.56, 37.53], [3.84, 0.15, 37.88], [3.84, 0.15, 35.17], [4.65, 2.56, 35.06], [4.65, 2.57, 32.51], [3.84, 0.16, 32.51], [3.83, 0.15, 29.96], [4.63, 2.58, 29.86], [4.48, 2.55, 27.13], [3.77, 0.16, 27.41]], "relaxed_positions_A": [[0.03, 8.02, 6.96], [2.07, 2.06, 6.92], [1.98, 1.97, 8.81], [2.05, 0.07, 8.82], [0.07, 2.05, 8.82], [0.01, 0.0, 10.86], [2.07, 2.06, 10.85], [1.97, 1.97, 12.82], [2.06, 0.08, 12.82], [0.09, 2.06, 12.82], [0.01, 0.01, 14.81], [2.07, 2.06, 14.81], [1.97, 1.97, 16.79], [2.06, 0.08, 16.79], [0.09, 2.06, 16.79], [0.01, 0.01, 18.78], [2.07, 2.06, 18.78], [2.04, 2.01, 20.75], [2.06, 0.06, 20.77], [0.07, 2.03, 20.79], [0.02, 0.04, 22.75], [2.15, 2.05, 22.75], [2.26, 2.27, 24.66], [1.95, 0.1, 24.77], [0.26, 2.1, 24.98], [0.02, 4.01, 6.96], [2.08, 6.08, 6.92], [1.99, 5.99, 8.81], [2.06, 4.08, 8.82], [0.08, 6.06, 8.82], [0.02, 4.02, 10.86], [2.08, 6.08, 10.85], [1.98, 5.98, 12.82], [2.07, 4.09, 12.82], [0.1, 6.07, 12.82], [0.02, 4.02, 14.81], [2.08, 6.08, 14.81], [1.98, 5.98, 16.79], [2.07, 4.09, 16.79], [0.1, 6.07, 16.79], [0.02, 4.02, 18.78], [2.08, 6.08, 18.78], [2.03, 6.05, 20.72], [2.08, 4.08, 20.77], [0.06, 6.07, 20.8], [0.03, 4.04, 22.58], [2.1, 6.13, 22.74], [1.95, 6.19, 24.59], [1.86, 4.14, 24.63], [8.02, 5.88, 24.65], [4.04, 8.02, 6.96], [6.08, 2.06, 6.92], [6.0, 1.97, 8.81], [6.06, 0.07, 8.82], [4.08, 2.05, 8.82], [4.02, 0.0, 10.86], [6.08, 2.06, 10.85], [5.98, 1.97, 12.82], [6.07, 0.08, 12.82], [4.1, 2.06, 12.82], [4.02, 0.01, 14.81], [6.08, 2.06, 14.81], [5.98, 1.97, 16.79], [6.07, 0.08, 16.79], [4.1, 2.06, 16.79], [4.02, 0.01, 18.78], [6.08, 2.06, 18.78], [6.03, 2.0, 20.73], [6.06, 0.04, 20.78], [4.1, 2.04, 20.8], [4.05, 0.05, 22.78], [6.09, 1.92, 22.91], [6.18, 1.96, 24.81], [6.14, 7.87, 25.11], [4.21, 2.21, 25.04], [4.03, 4.01, 6.96], [6.09, 6.08, 6.92], [6.01, 5.99, 8.81], [6.07, 4.08, 8.82], [4.09, 6.06, 8.82], [4.03, 4.02, 10.86], [6.09, 6.08, 10.85], [5.99, 5.98, 12.82], [6.08, 4.09, 12.82], [4.11, 6.07, 12.82], [4.03, 4.02, 14.81], [6.09, 6.08, 14.81], [5.99, 5.98, 16.79], [6.08, 4.09, 16.79], [4.11, 6.07, 16.79], [4.03, 4.02, 18.78], [6.09, 6.08, 18.78], [6.01, 6.05, 20.73], [6.05, 4.05, 20.8], [4.09, 6.07, 20.77], [4.07, 4.06, 22.72], [5.95, 6.07, 22.85], [5.91, 5.95, 24.73], [6.34, 3.94, 24.74], [3.87, 5.95, 24.98], [1.39, 0.94, 37.58], [0.6, 6.56, 37.94], [0.6, 6.56, 35.23], [1.39, 0.94, 35.12], [1.39, 0.95, 32.57], [0.6, 6.57, 32.57], [0.64, 6.54, 29.88], [1.37, 0.93, 29.92], [1.16, 0.81, 26.59], [0.67, 6.47, 27.33], [3.01, 5.76, 37.58], [2.2, 3.35, 37.94], [2.2, 3.35, 35.23], [3.01, 5.76, 35.12], [3.01, 5.76, 32.57], [2.2, 3.35, 32.57], [2.2, 3.34, 29.92], [3.03, 5.74, 29.91], [3.24, 5.73, 27.21], [2.07, 3.3, 27.36], [6.22, 7.36, 37.58], [5.41, 4.95, 37.94], [5.41, 4.95, 35.23], [6.22, 7.36, 35.12], [6.22, 7.37, 32.57], [5.41, 4.96, 32.57], [5.44, 4.99, 29.87], [6.24, 7.38, 29.93], [6.22, 7.52, 27.26], [5.63, 4.98, 27.32], [7.82, 4.15, 37.58], [7.01, 1.74, 37.94], [7.01, 1.74, 35.23], [7.82, 4.15, 35.12], [7.82, 4.16, 32.57], [7.01, 1.75, 32.57], [6.96, 1.77, 29.92], [7.83, 4.16, 29.98], [0.08, 4.16, 25.85], [6.93, 1.91, 27.39], [4.6, 2.55, 37.58], [3.79, 0.14, 37.94], [3.79, 0.14, 35.23], [4.6, 2.55, 35.12], [4.6, 2.55, 32.57], [3.8, 0.14, 32.57], [3.8, 0.14, 29.93], [4.58, 2.57, 29.92], [4.45, 2.53, 27.22], [3.71, 0.15, 27.38]], "largest_force_eV_per_A": 0.054}, "notes_on_the_results": {"known_limit": "Against measurements of liquid metals on crystals with a gap, this method's works of separation did worse than predicting no change. They are those of ideal, clean faces, and can be many times the measured ones, above all on diamond, SiC and nitrides. ", "warnings": ["The Fermi level has reached r²SCAN's own conduction band, whose carriers hold it back, so the barriers are less sure. The edges are read just behind the relaxed atoms.", "The joined cell has rearranged, moving an atom of Sc in ScS by 1.5 Å, and another search could end elsewhere."]}, "run_times": ["structure search with the learned potential PET-MAD and D3 (150 atoms): 405 s on 16 vCPUs (AMD EPYC).", "r²SCAN+rVV10 potentials and edges of a bulk crystal in our DFT code (5 atoms): 17 s on 16 vCPUs (Intel Xeon).", "HSE06 band edges of a bulk crystal in our DFT code (5 atoms): 19 s on 16 vCPUs (Intel Xeon).", "r²SCAN+rVV10 relaxation of a slab in our DFT code, 5 runs (50 to 150 atoms): 33 to 406 s each on 16 vCPUs (AMD EPYC).", "r²SCAN+rVV10 single point of a slab in our DFT code, 5 runs (50 to 150 atoms): 16 to 227 s each on 16 vCPUs (AMD EPYC, Intel Xeon)."]}